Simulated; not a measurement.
{"series": "Adsorption of the compounds MCl4 on β-Si₃N₄(0001) with 6.0 Cl and 6.0 NH per nm²", "what_changes": "the central atom M", "about": "These values are gathered from the members' own records, and the series may have further members that aren't given here. A pair of members is compared in the methods that have both. The methods disagree on it if two put it in opposite orders, each by more than any stated margin, and it's otherwise too close to tell if one is within that margin. Signs are counted likewise. A percentage is null where the mean size is within the margin. Agreement between methods doesn't show that they're right.", "quantities": [{"quantity": "adsorption energy, in eV", "methods_and_checks": ["Plane-wave PAW DFT, with one adsorbate in a periodic slab's cell. A learned potential proposed the poses, r²SCAN+rVV10 relaxed the best, and the other functionals took its lowest structure, which they relaxed again on metals and left as it was elsewhere, so another form may be lower in them. Each value is for the lowest structure found in which the adsorbate stays whole, counted from the clean slab and the free adsorbate, and is negative for binding. A member that reacted in every start, or in effect in its lowest structure, is missing. Reactions weren't searched for and no barrier was calculated, so a member with no remark on a lower product may be only metastable too. Members can also differ in their cell, as each one's coverage shows, and unlike surfaces in their slab's thickness and in how fully they're ended."], "members": [{"member": "SiCl4", "note": "0.7 per nm²; no bond to the surface; its class is unchecked against measurements", "r²SCAN+rVV10": -0.31, "rev-vdW-DF2": -0.29, "RPBE-D3": -0.3, "HSE06-D3": -0.41, "ωB97M-V": -0.36}, {"member": "ZrCl4", "note": "0.7 per nm²; no bond to the surface; its class is unchecked against measurements", "r²SCAN+rVV10": -0.34, "rev-vdW-DF2": -0.3, "RPBE-D3": -0.33, "HSE06-D3": -0.46, "ωB97M-V": -0.39}, {"member": "HfCl4", "note": "0.7 per nm²; no bond to the surface; its class is unchecked against measurements", "r²SCAN+rVV10": -0.33, "rev-vdW-DF2": -0.29, "RPBE-D3": -0.32, "HSE06-D3": -0.46, "ωB97M-V": -0.38}], "agreement": {"margin": 0.05, "all methods": {"on_each_member's_sign": {"agree": 3, "disagree": 0}, "on_each_pair's_order": {"agree": 0, "disagree": 0, "too_close_to_tell": 3}}, "rev-vdW-DF2 against r²SCAN+rVV10": {"on_each_member's_sign": {"agree": 3, "disagree": 0}, "on_each_pair's_order": {"agree": 0, "disagree": 0, "too_close_to_tell": 3}, "mean_difference": 0.0333, "mean_absolute_difference_as_percent_of_the_mean_size": 10.2, "mean_absolute_difference_in_changes_between_members_as_percent_of_their_mean_size": null}, "RPBE-D3 against r²SCAN+rVV10": {"on_each_member's_sign": {"agree": 3, "disagree": 0}, "on_each_pair's_order": {"agree": 0, "disagree": 0, "too_close_to_tell": 3}, "mean_difference": 0.01, "mean_absolute_difference_as_percent_of_the_mean_size": 3.1, "mean_absolute_difference_in_changes_between_members_as_percent_of_their_mean_size": null}, "HSE06-D3 against r²SCAN+rVV10": {"on_each_member's_sign": {"agree": 3, "disagree": 0}, "on_each_pair's_order": {"agree": 0, "disagree": 0, "too_close_to_tell": 3}, "mean_difference": -0.117, "mean_absolute_difference_as_percent_of_the_mean_size": 35.7, "mean_absolute_difference_in_changes_between_members_as_percent_of_their_mean_size": null}, "ωB97M-V against r²SCAN+rVV10": {"on_each_member's_sign": {"agree": 3, "disagree": 0}, "on_each_pair's_order": {"agree": 0, "disagree": 0, "too_close_to_tell": 3}, "mean_difference": -0.05, "mean_absolute_difference_as_percent_of_the_mean_size": 15.3, "mean_absolute_difference_in_changes_between_members_as_percent_of_their_mean_size": null}}}]}